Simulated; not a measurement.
{"series": "Adsorption of compounds of Al on bare anatase TiO₂(101)", "what_changes": "the ligands", "about": "These values are gathered from the members' own records, and the series may have further members that aren't given here. A pair of members is compared in the methods that have both. The methods disagree on it if two put it in opposite orders, each by more than any stated margin, and it's otherwise too close to tell if one is within that margin. Signs are counted likewise. A percentage is null where the mean size is within the margin. Agreement between methods doesn't show that they're right.", "quantities": [{"quantity": "adsorption energy, in eV", "methods_and_checks": ["Plane-wave PAW DFT, with one adsorbate in a periodic slab's cell. A learned potential proposed the poses, r²SCAN+rVV10 relaxed the best, and the other functionals took its lowest structure, which they relaxed again on metals and left as it was elsewhere, so another form may be lower in them. Each value is for the lowest structure found in which the adsorbate stays whole, counted from the clean slab and the free adsorbate, and is negative for binding. A member that reacted in every start, or in effect in its lowest structure, is missing. Reactions weren't searched for and no barrier was calculated, so a member with no remark on a lower product may be only metastable too. Members can also differ in their cell, as each one's coverage shows, and unlike surfaces in their slab's thickness and in how fully they're ended."], "members": [{"member": "AlCl3", "note": "0.9 per nm²; Al bonded to the surface's O at 1.77 Å; counted from the monomer, though its vapour can be largely dimers; its class is unchecked against measurements", "r²SCAN+rVV10": -2.72, "rev-vdW-DF2": -2.36, "RPBE-D3": -2.27, "HSE06-D3": -2.86, "ωB97M-V": -2.73}, {"member": "AlMeCl2", "note": "0.9 per nm²; Al bonded to the surface's O at 1.79 Å; counted from the monomer, though its vapour can be largely dimers; its class is unchecked against measurements", "r²SCAN+rVV10": -2.59, "rev-vdW-DF2": -2.24, "RPBE-D3": -2.12, "HSE06-D3": -2.7, "ωB97M-V": -2.58}, {"member": "AlHMe2", "note": "0.9 per nm²; Al bonded to the surface's O at 1.83 Å; counted from the monomer, though its vapour can be largely dimers; its class is unchecked against measurements", "r²SCAN+rVV10": -2.0, "rev-vdW-DF2": -1.74, "RPBE-D3": -1.69, "HSE06-D3": -2.18, "ωB97M-V": -1.96}, {"member": "AlMe2Cl", "note": "0.9 per nm²; Cl bonded to the surface's Ti at 2.57 Å; counted from the monomer, though its vapour can be largely dimers; its class is unchecked against measurements", "r²SCAN+rVV10": -2.13, "rev-vdW-DF2": -1.81, "RPBE-D3": -1.8, "HSE06-D3": -2.24, "ωB97M-V": -2.12}, {"member": "AlMe3", "note": "0.9 per nm²; Al bonded to the surface's O at 1.82 Å; counted from the monomer, though its vapour can be largely dimers; its class is unchecked against measurements", "r²SCAN+rVV10": -1.65, "rev-vdW-DF2": -1.37, "RPBE-D3": -1.37, "HSE06-D3": -1.8, "ωB97M-V": -1.59}, {"member": "AlMe2(OiPr)", "note": "0.9 per nm²; O bonded to the surface's Ti at 2.03 Å; counted from the monomer, though its vapour can be largely dimers; its class is unchecked against measurements", "r²SCAN+rVV10": -2.68, "rev-vdW-DF2": -2.29, "RPBE-D3": -2.32, "HSE06-D3": -2.74, "ωB97M-V": -2.69}, {"member": "AlEt3", "note": "0.9 per nm²; Al bonded to the surface's O at 1.82 Å; counted from the monomer, though its vapour can be largely dimers; the search also met a lower product of a reaction, at -2.50 eV in r²SCAN+rVV10; that product may have a partly filled band, so its energy may depend more than usual on the coverage; its class is unchecked against measurements; its own record has a doubt", "r²SCAN+rVV10": -2.02, "rev-vdW-DF2": -1.67, "RPBE-D3": -1.77, "HSE06-D3": -2.17, "ωB97M-V": -1.95}, {"member": "Al(NMe2)3", "note": "0.9 per nm²; N bonded to the surface's Ti at 2.12 Å; counted from the monomer, though its vapour can be largely dimers; the search also met a lower product of a reaction, at -3.51 eV in r²SCAN+rVV10; its class is unchecked against measurements; its own record has a doubt", "r²SCAN+rVV10": -3.17, "rev-vdW-DF2": -2.68, "RPBE-D3": -2.62, "HSE06-D3": -3.34}], "agreement": {"margin": 0.05, "all methods": {"on_each_member's_sign": {"agree": 8, "disagree": 0}, "on_each_pair's_order": {"agree": 24, "disagree": 1, "too_close_to_tell": 3}}, "rev-vdW-DF2 against r²SCAN+rVV10": {"on_each_member's_sign": {"agree": 8, "disagree": 0}, "on_each_pair's_order": {"agree": 25, "disagree": 0, "too_close_to_tell": 3}, "mean_difference": 0.35, "mean_absolute_difference_as_percent_of_the_mean_size": 14.8, "mean_absolute_difference_in_changes_between_members_as_percent_of_their_mean_size": 13.7}, "RPBE-D3 against r²SCAN+rVV10": {"on_each_member's_sign": {"agree": 8, "disagree": 0}, "on_each_pair's_order": {"agree": 25, "disagree": 0, "too_close_to_tell": 3}, "mean_difference": 0.375, "mean_absolute_difference_as_percent_of_the_mean_size": 15.8, "mean_absolute_difference_in_changes_between_members_as_percent_of_their_mean_size": 21.0}, "HSE06-D3 against r²SCAN+rVV10": {"on_each_member's_sign": {"agree": 8, "disagree": 0}, "on_each_pair's_order": {"agree": 25, "disagree": 0, "too_close_to_tell": 3}, "mean_difference": -0.134, "mean_absolute_difference_as_percent_of_the_mean_size": 5.6, "mean_absolute_difference_in_changes_between_members_as_percent_of_their_mean_size": 7.6}, "ωB97M-V against r²SCAN+rVV10": {"on_each_member's_sign": {"agree": 7, "disagree": 0}, "on_each_pair's_order": {"agree": 19, "disagree": 0, "too_close_to_tell": 2}, "mean_difference": 0.0243, "mean_absolute_difference_as_percent_of_the_mean_size": 1.3, "mean_absolute_difference_in_changes_between_members_as_percent_of_their_mean_size": 8.0}}}]}